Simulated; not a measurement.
{"material": "amorphous Si₉₅Sr₅ oxide", "family": "silicate, aluminate and oxynitride glasses", "design": {"Al": 0, "Mg": 0, "Sr": 5, "La": 0, "Y": 0, "Sc": 0, "Ta": 0, "Ti": 0, "nitrogen": 0}, "nominal_atomic_percent": {"Si": 32.2, "Sr": 1.7, "O": 66.1}, "method": "One small cell of this glass, which a learned potential quenched from the melt. r²SCAN in the DFT code relaxed the atoms without spin, in a cell whose volume the potential had set, and HSE06 was run on the result. A gap lies between a cell's highest filled and lowest empty levels at Γ, so tail and defect states count. The formation energy is from the elements' crystals and O₂ and N₂ molecules, with no correction. The quench is many orders of magnitude faster than any real melt's, and the glass has no hydrogen or pores, so a deposited film may be denser or lighter. This composition may crystallise or unmix when it is really melted.", "check_against_measurements": "None of these values has been checked against measurements.", "atoms_in_the_cell": {"O": 53, "Si": 26, "Sr": 1}, "shows_crystalline_order": false, "formation_energy_ev_per_atom": -2.908, "r2scan_gap_ev": 4.455, "hse06_gap_ev": 5.507, "relaxation": {"converged": true, "steps": 7, "energy_change_ev": -0.094, "largest_force_left_ev_per_angstrom": 0.049}, "structure_from_the_learned_potential": {"cubic_cell_side_angstrom": 10.664, "positions_angstrom": {"O": [[3.856, 7.175, 9.127], [8.342, 8.262, 7.451], [7.056, 1.003, 1.05], [9.966, 3.83, 6.309], [6.583, 2.008, 9.523], [7.399, 6.502, 5.248], [0.319, 2.656, 0.541], [8.487, 3.227, 0.333], [1.555, 10.04, 6.613], [6.569, 4.197, 6.036], [9.638, 6.842, 9.258], [5.224, 8.219, 2.955], [7.541, 1.797, 4.781], [5.973, 3.605, 0.847], [5.685, 1.939, 7.122], [3.627, 8.417, 6.883], [10.149, 3.722, 8.963], [0.149, 1.555, 7.613], [5.63, 3.12, 3.82], [7.531, 0.092, 7.969], [3.827, 4.638, 5.001], [3.793, 10.514, 2.294], [5.598, 8.991, 8.615], [1.009, 0.037, 0.117], [7.74, 6.884, 2.786], [1.483, 4.94, 5.724], [3.339, 9.315, 4.519], [4.125, 4.691, 2.358], [5.79, 6.348, 1.145], [1.591, 6.048, 9.709], [1.292, 1.016, 2.512], [10.286, 5.252, 0.469], [0.318, 8.087, 0.246], [3.68, 1.204, 8.753], [8.18, 10.485, 3.034], [3.271, 2.409, 3.508], [9.66, 10.252, 6.434], [3.122, 5.079, 7.772], [7.893, 5.709, 7.707], [9.844, 5.78, 4.392], [3.913, 0.389, 6.217], [3.132, 2.803, 6.631], [8.272, 2.496, 7.583], [2.874, 1.763, 0.879], [10.279, 6.477, 6.809], [7.38, 9.84, 5.488], [3.97, 4.942, 10.38], [7.881, 4.315, 3.773], [6.954, 8.919, 1.235], [5.685, 0.025, 3.86], [5.499, 6.601, 7.105], [9.178, 10.073, 0.48], [10.584, 9.735, 8.772]], "Si": [[3.123, 5.763, 9.246], [4.176, 3.76, 3.687], [7.046, 2.51, 0.325], [0.171, 6.561, 10.284], [8.184, 9.743, 6.872], [10.571, 5.251, 5.78], [7.884, 10.277, 1.449], [6.993, 1.63, 7.994], [6.432, 7.558, 2.04], [10.562, 9.592, 10.399], [4.986, 4.912, 0.989], [9.037, 6.861, 7.786], [4.06, 1.61, 7.283], [1.241, 1.411, 0.898], [0.237, 10.588, 7.397], [6.75, 5.748, 6.545], [2.924, 1.245, 2.468], [3.077, 9.701, 6.104], [4.756, 7.849, 7.933], [9.831, 2.868, 7.613], [4.539, 9.616, 3.476], [2.89, 4.369, 6.326], [6.95, 3.33, 4.691], [8.248, 5.89, 3.996], [7.222, 0.259, 4.298], [9.966, 3.748, 10.577]], "Sr": [[4.789, 10.553, 10.244]]}}, "structure_relaxed_by_dft": {"cubic_cell_side_angstrom": 10.664, "positions_angstrom": {"O": [[3.945, 7.17, 9.124], [8.318, 8.253, 7.457], [7.102, 1.02, 1.064], [9.935, 3.815, 6.278], [6.531, 1.991, 9.54], [7.475, 6.487, 5.279], [0.332, 2.633, 0.483], [8.511, 3.221, 0.27], [1.549, 10.063, 6.643], [6.556, 4.206, 6.018], [9.659, 6.847, 9.232], [5.236, 8.255, 2.977], [7.542, 1.812, 4.792], [6.015, 3.626, 0.852], [5.665, 1.913, 7.149], [3.555, 8.38, 6.882], [10.18, 3.75, 8.923], [0.12, 1.555, 7.616], [5.621, 3.101, 3.814], [7.565, 0.117, 7.993], [3.823, 4.618, 5.01], [3.78, 10.534, 2.323], [5.57, 9.043, 8.491], [1.047, 0.013, 0.116], [7.75, 6.899, 2.811], [1.477, 4.916, 5.761], [3.315, 9.322, 4.525], [4.129, 4.668, 2.359], [5.785, 6.364, 1.186], [1.634, 6.08, 9.682], [1.28, 1.035, 2.493], [10.327, 5.245, 0.435], [0.334, 8.078, 0.233], [3.624, 1.163, 8.746], [8.161, 10.482, 3.07], [3.254, 2.405, 3.521], [9.652, 10.238, 6.426], [3.169, 5.076, 7.771], [7.858, 5.707, 7.738], [9.877, 5.744, 4.351], [3.919, 0.359, 6.234], [3.109, 2.784, 6.656], [8.248, 2.538, 7.638], [2.882, 1.766, 0.884], [10.235, 6.446, 6.781], [7.345, 9.862, 5.529], [3.985, 4.949, 10.395], [7.856, 4.332, 3.758], [6.965, 8.933, 1.244], [5.664, 0.052, 3.9], [5.502, 6.617, 7.044], [9.213, 10.076, 0.539], [10.548, 9.764, 8.787]], "Si": [[3.17, 5.778, 9.237], [4.166, 3.744, 3.692], [7.064, 2.511, 0.31], [0.2, 6.561, 10.249], [8.181, 9.751, 6.899], [10.565, 5.23, 5.763], [7.901, 10.284, 1.479], [6.984, 1.631, 8.017], [6.442, 7.58, 2.071], [10.571, 9.591, 10.408], [4.997, 4.915, 1.003], [9.019, 6.84, 7.775], [4.038, 1.583, 7.295], [1.26, 1.406, 0.879], [0.219, 10.594, 7.394], [6.756, 5.746, 6.541], [2.909, 1.256, 2.466], [3.053, 9.69, 6.112], [4.754, 7.861, 7.873], [9.818, 2.876, 7.596], [4.526, 9.641, 3.501], [2.894, 4.349, 6.34], [6.942, 3.34, 4.677], [8.275, 5.889, 4.002], [7.205, 0.268, 4.333], [9.995, 3.746, 10.533]], "Sr": [[4.734, 10.485, 10.184]]}}, "run_times": ["a learned potential's quench at 7 K/ps in LAMMPS, 4 melts to a run, 4 runs (399 to 401 atoms): 4,181 to 5,667 s each on 4 vCPUs (AMD EPYC).", "a learned potential's quench of 6 small cells in LAMMPS (80 atoms): 213 s on 4 vCPUs (AMD EPYC).", "r²SCAN relaxation, 6 runs (79 to 80 atoms): 33 to 73 s each on 16 vCPUs (AMD EPYC, Intel Xeon).", "r²SCAN single point, 6 runs (79 to 80 atoms): 5 to 14 s each on 16 vCPUs (AMD EPYC, Intel Xeon).", "HSE06 single point, 6 runs (79 to 80 atoms): 13 to 32 s each on 16 vCPUs (AMD EPYC, Intel Xeon)."]}